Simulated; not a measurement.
{"formula": "RaBe3O4", "space_group": "P-62c", "property": "effective masses", "method": {"name": "r²SCAN without spin–orbit coupling or phonons, as the bare bands' conductivity masses, averaged over each edge's carriers at 300 K", "program": "The DFT code and BoltzTraP2 26.3.1", "known_error": "In our tests against HSE06 with spin–orbit coupling, r²SCAN's mean masses were 8% off for the electrons of 12 semiconductors and 13% off for the holes of nine, which were mostly too light."}, "notes": ["A carrier's mass is the harmonic mean over directions.", "The distance to the next band is the least at one k-point, among the states within 0.1 eV of the edge.", "Spin–orbit coupling on its heavy atoms can change the masses markedly.", "The remaining notes are on the crystal's structure and ground state.", "Nearly all the compounds of Ra from which the hull is built are copies of like elements' compounds, so a missing competing phase is likelier than usual.", "The gap in r²SCAN is typically 20 to 30% too narrow, by our tests.", "With spin–orbit coupling a gap in r²SCAN is usually too narrow, so it needn't be nearer the real one than the gap without."], "structure": {"cell": {"a": 4.69, "c": 9.409}, "sites": [["Ra", "2c", "1/3", "2/3", 0.25], ["Be", "2a", 0, 0, 0], ["Be", "4f", "1/3", "2/3", 0.5704], ["O", "2d", "2/3", "1/3", 0.25], ["O", "6g", 0.332, 0, 0]], "relaxed_in": "r²SCAN", "starting_structure": "a guess, made by putting other elements into another crystal's structure, with its cell estimated from like compounds, by learned potentials and a fit to DFT's volumes"}, "values": {"electron_mass_mₑ": 0.43, "electron_masses_by_direction_mₑ": {"in the ab plane": 0.38, "along c": 0.57}, "electron_density_of_states_mass_mₑ": 0.43, "effective_density_of_conduction_states_at_300_K_per_cm3": 7.1e+18, "conduction_bottom_at": "Γ", "distance_to_the_next_conduction_band_eV": 0.38, "hole_mass_mₑ": 1.4, "hole_masses_by_direction_mₑ": {"in the ab plane": 1.2, "along c": 2.5}, "hole_density_of_states_mass_mₑ": 2.3, "effective_density_of_valence_states_at_300_K_per_cm3": 8.9e+19, "valence_top_at": "K", "distance_to_the_next_valence_band_eV": 0.12}, "ground_state": {"method": "r²SCAN", "program": "dft", "energy_above_hull_meV_per_atom": 10, "magnetic_order": "none"}, "run_times": {"this_property": ["r²SCAN single point with band energies, 2 runs (16 atoms, 75 k-points): 22 s (bands at 36 k-points) and 31 s (bands at 54 k-points) on 4 vCPUs (Intel Xeon).", "r²SCAN single point with band energies, 3 runs (16 atoms, 75 k-points): from 16 s (bands at 105 k-points) to 56 s (bands at 320 k-points) on 16 vCPUs, summing to 90 s.", "BoltzTraP2, band interpolation and Boltzmann transport (16 atoms, 4 bands, 155 irreducible k-points): 5 s on 4 vCPUs (AMD EPYC).", "Together these used 28 vCPU-minutes."]}}